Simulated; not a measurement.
{"material": "P2₁/c Ba₃As₁₄(010) on I4/mmm CaO₂(001)", "family": "junctions of semiconductors and insulators", "design": {"substrate": "CaO2", "film": "Ba3As14", "fit": 1}, "method": "One abrupt interface between two stoichiometric slabs in vacuum, at 0 K, with the film strained to the substrate. Indices are on the axes of each space group's standard setting. Each crystal was relaxed beforehand in r²SCAN+rVV10 in VASP. The learned potential PET-MAD ranked its faces and endings, and with D3 chose the arrangement, and but for magnetic metals and some other magnets set the film's thinning and inner displacements and each slab's far face, which DFT holds as they are. r²SCAN+rVV10 in our DFT code (PAW, 480 eV, dipole correction) relaxed up to 6 Å on each side of the interface, and the same atoms of each slab alone, for up to three pairs of endings. The values are those of the pair with the highest work of separation less the cost of its two cuts, which is the potential's less what the bare slabs gain in DFT. Band edges are those of the unstrained bulk crystals in HSE06, plus any spin–orbit shift from r²SCAN in VASP, lined up by the atoms' potentials in each slab's middle, and followed to the interface along any field there.", "check_against_measurements": {"summary": "The valence offsets were compared with published measurements on 103 pairs, whatever face was measured, and the conduction offsets on 40, many of them derived from measured gaps. They were 0.91 and 0.93 eV off (root mean square). Half of the valence offsets were within 0.38 eV, but 19 missed by over 1 eV, and the worst by 3.9 eV. Sorted afterwards, those with a face that is said to be made neutral by a partly filled plane, or with a warning of a field, did no better than predicting no change, and those with a gap of over 6 eV were about 1.2 eV off. The work and the dipole are unchecked. About a fifth of the library was added after this comparison: most of its magnets, ordered alloys and semimetals, every crystal of over 24 atoms, and those with Pr, Nd or a noble gas.", "properties": {"valence offset": {"bar": "missed, with a mean error in a change of 0.92 eV, against a bar of 0.35 and 1.76 for predicting no change", "least_change_taken_as_resolved": "0.95 eV"}, "conduction offset": {"bar": "missed, with a mean error in a change of 0.70 eV, against a bar of 0.35 and 1.42 for predicting no change", "least_change_taken_as_resolved": "0.95 eV"}}}, "known_limit": "Our DFT code often warns that a k-mesh, which is shifted off Γ, lacks the crystal's symmetry. For 107 bulk crystals with that warning, the HSE06 gaps were within 0.1 eV of VASP's. Its effect on the slabs is untested.", "warnings": ["Only those faces of Ba₃As₁₄ that have small cells were tried, so it may have one of lower energy.", "Nothing tests how far the two crystals would react in time, or whether this interface could be grown. Other faces, endings or oxygen contents can give very different values."], "caution": "Some of these results are doubtful; see the notes after them.", "substrate": {"formula": "CaO2", "space_group": "I4/mmm", "lattice_lengths_A": [3.273, 3.273, 6.634], "face": "(001)", "cells_in_the_ending": 1, "outer_planes_before_relaxing": "O, Ca at 0.8 Å, O at 1.5 Å", "on_the_relaxed_bare_face": "each element's outermost atom lies at a depth of 0.0 Å for O and 0.8 Å for Ca", "hse06_gap_eV": 5.11, "r2scan_rvv10_gap_without_spin_orbit_coupling_eV": 3.51, "spin_orbit_coupling_included": false, "bare_ionisation_energy_eV": 6.44, "bare_electron_affinity_eV": 1.34}, "film": {"formula": "Ba3As14", "space_group": "P2_1/c", "lattice_lengths_A": [6.878, 13.681, 12.175], "face": "(010)", "cells_in_the_ending": 1, "outer_planes_before_relaxing": "As, As at 0.8 Å, As at 1.3 Å, BaAs at 1.8 Å (the cut goes through a plane of As₂, and leaves it partly filled, with As)", "on_the_relaxed_bare_face": "each element's outermost atom lies at a depth of 0.0 Å for As and 2.1 Å for Ba", "note": "The lattice lengths are the unstrained crystal's, and the bare levels the strained film's.", "hse06_gap_eV": 1.76, "r2scan_rvv10_gap_without_spin_orbit_coupling_eV": 1.4, "spin_orbit_coupling_included": true, "bare_ionisation_energy_eV": 5.46, "bare_electron_affinity_eV": 3.7}, "fit": "1 cell of Ba₃As₁₄(010) on 6 of CaO₂(001), with [100] along [100], in 64.3 Å² and 176 atoms; the film is strained by −2.5% and −4.8% in the plane and +3.8% along its normal", "values": {"valence_offset_eV": 2.36, "conduction_offset_eV": -0.99, "work_of_separation_J_per_m2": 0.9, "shortest_distance_across_A": 1.76, "interface_dipole_eV": 1.37, "alignment": "straddling (type I), with the lower conduction edge in Ba₃As₁₄ and the higher valence edge in Ba₃As₁₄"}, "standard_errors": {}, "definitions": {"valence_offset_eV": "The film's valence edge less the substrate's.", "conduction_offset_eV": "The film's conduction edge less the substrate's.", "work_of_separation_J_per_m2": "The energy to part the interface into two relaxed slabs, with the film still strained.", "shortest_distance_across_A": "The shortest distance between an atom of the substrate and one of the film.", "interface_dipole_eV": "How far joining raises the film's levels against the substrate's, from where a common vacuum level puts them."}, "search": ["the learned potential PET-MAD, with D3's dispersion, relaxed 32 placings, and has a work of separation of 0.94 J/m² for this one", "CaO₂ ends, before relaxing and in one cell of its face, in O, Ca at 0.8 Å, O at 1.5 Å", "Ba₃As₁₄ ends, before relaxing and in one cell of its face, in As, As at 0.8 Å, As at 1.3 Å, BaAs at 1.8 Å (the cut goes through a plane of As₂, and leaves it partly filled, with As)"], "other_endings": [], "bonding": "shortest distance across 1.76 Å (As–O, the film's atom first); contacts within 1.17 times their covalent radii and 0.7 Å of both atoms' shortest: As–O 1.6 per nm² at 1.76 Å, Ba–O 4.7 per nm² at 2.58–3.10 Å, As–Ca 1.6 per nm² at 3.26 Å", "structure": {"cell_A": [[6.546, 0.0, 0.0], [0.0, 9.819, 0.0], [0.0, 0.0, 64.0]], "symbols": "O Ca O O Ca O O Ca O O Ca O O Ca O O Ca O O Ca O O Ca O O Ca O O Ca O O Ca O O Ca O O Ca O O Ca O O Ca O O Ca O O Ca O O Ca O O Ca O O Ca O O Ca O O Ca O O Ca O O Ca O O Ca O O Ca O O Ca O O Ca O O Ca O O Ca O O Ca O O Ca O O Ca O O Ca O O Ca O O Ca O As As As Ba As As As As Ba As As As As Ba As As As As As As Ba As As As As Ba As As As As Ba As As As As As As Ba As As As As Ba As As As As Ba As As As As As As Ba As As As As Ba As As As As Ba As As As", "substrate_atoms": 108, "positions_from_the_learned_potential_A": [[6.54, 9.81, 7.48], [1.63, 1.63, 8.3], [6.55, 9.81, 8.98], [1.62, 1.64, 10.84], [6.54, 0.0, 11.6], [1.64, 1.64, 12.34], [0.0, 0.0, 14.15], [1.64, 1.64, 14.9], [0.0, 0.0, 15.65], [1.64, 1.64, 17.47], [0.0, 0.0, 18.22], [1.64, 1.64, 18.97], [0.0, 0.0, 20.78], [1.64, 1.63, 21.48], [6.51, 9.77, 22.28], [1.61, 1.72, 24.16], [0.05, 9.79, 24.69], [1.59, 1.59, 25.66], [6.54, 3.26, 7.48], [1.63, 4.9, 8.3], [6.55, 3.27, 8.98], [1.62, 4.91, 10.84], [6.54, 3.27, 11.6], [1.64, 4.91, 12.34], [0.0, 3.27, 14.15], [1.64, 4.91, 14.9], [0.0, 3.27, 15.65], [1.64, 4.91, 17.47], [0.0, 3.27, 18.22], [1.64, 4.91, 18.97], [0.0, 3.27, 20.78], [1.66, 4.89, 21.34], [0.01, 3.29, 22.3], [1.65, 4.82, 24.67], [6.48, 3.2, 24.86], [1.33, 5.38, 26.02], [6.54, 6.54, 7.48], [1.63, 8.18, 8.3], [6.55, 6.54, 8.98], [1.62, 8.19, 10.84], [6.54, 6.55, 11.6], [1.64, 8.18, 12.34], [0.0, 6.55, 14.15], [1.64, 8.18, 14.9], [0.0, 6.55, 15.65], [1.64, 8.18, 17.47], [0.0, 6.55, 18.22], [1.64, 8.18, 18.97], [0.0, 6.55, 20.78], [1.68, 8.17, 21.79], [6.54, 6.4, 22.24], [1.64, 8.17, 24.12], [0.09, 6.56, 24.37], [2.74, 8.3, 26.61], [3.27, 9.81, 7.48], [4.91, 1.63, 8.3], [3.27, 9.81, 8.98], [4.9, 1.64, 10.84], [3.26, 0.0, 11.6], [4.91, 1.64, 12.34], [3.27, 0.0, 14.15], [4.91, 1.64, 14.9], [3.27, 0.0, 15.65], [4.91, 1.64, 17.47], [3.27, 0.0, 18.22], [4.91, 1.64, 18.97], [3.27, 0.0, 20.78], [4.91, 1.63, 21.55], [3.36, 9.79, 22.29], [4.85, 1.67, 24.13], [3.17, 9.79, 24.77], [4.94, 1.48, 25.63], [3.27, 3.26, 7.48], [4.91, 4.9, 8.3], [3.27, 3.27, 8.98], [4.9, 4.91, 10.84], [3.26, 3.27, 11.6], [4.91, 4.91, 12.34], [3.27, 3.27, 14.15], [4.91, 4.91, 14.9], [3.27, 3.27, 15.65], [4.91, 4.91, 17.47], [3.27, 3.27, 18.22], [4.91, 4.91, 18.97], [3.27, 3.27, 20.78], [4.88, 4.87, 21.42], [3.26, 3.28, 22.29], [4.9, 4.92, 24.5], [3.3, 3.17, 25.17], [4.77, 4.84, 26.02], [3.27, 6.54, 7.48], [4.91, 8.18, 8.3], [3.27, 6.54, 8.98], [4.9, 8.19, 10.84], [3.26, 6.55, 11.6], [4.91, 8.18, 12.34], [3.27, 6.55, 14.15], [4.91, 8.18, 14.9], [3.27, 6.55, 15.65], [4.91, 8.18, 17.47], [3.27, 6.55, 18.22], [4.91, 8.18, 18.97], [3.27, 6.55, 20.78], [4.91, 8.18, 21.32], [3.36, 6.47, 22.3], [4.93, 8.16, 24.54], [3.21, 6.62, 25.03], [5.58, 7.94, 25.87], [0.23, 4.28, 56.52], [1.87, 5.77, 55.55], [0.52, 7.76, 55.1], [0.82, 1.85, 54.44], [5.07, 4.45, 54.92], [5.3, 6.71, 53.93], [2.02, 4.66, 53.34], [4.87, 1.09, 52.41], [2.33, 7.7, 52.34], [6.27, 4.8, 52.65], [2.63, 1.14, 51.62], [6.03, 9.03, 51.28], [6.26, 1.57, 50.39], [3.54, 4.08, 50.29], [4.44, 7.99, 49.87], [3.02, 0.1, 49.43], [1.43, 6.47, 49.31], [4.71, 1.58, 48.55], [6.29, 5.0, 48.43], [1.16, 3.08, 47.98], [0.27, 9.0, 47.57], [2.98, 6.44, 47.46], [2.71, 4.12, 46.53], [5.91, 6.05, 46.24], [3.03, 9.57, 45.35], [5.58, 2.89, 45.37], [1.61, 6.02, 45.4], [5.26, 9.53, 44.5], [1.91, 1.63, 44.22], [1.64, 9.13, 43.29], [4.35, 6.59, 43.18], [3.45, 2.68, 42.76], [4.87, 0.76, 42.32], [6.46, 4.2, 42.21], [3.19, 9.1, 41.44], [1.6, 5.67, 41.32], [0.18, 7.6, 40.88], [1.08, 1.67, 40.47], [4.91, 4.22, 40.35], [5.19, 6.54, 39.43], [1.99, 4.62, 39.14], [4.88, 1.09, 38.26], [2.31, 7.79, 38.27], [6.3, 4.67, 38.29], [2.64, 1.14, 37.41], [5.99, 9.03, 37.12], [6.26, 1.53, 36.2], [3.54, 4.08, 36.08], [4.44, 7.99, 35.66], [3.02, 0.1, 35.22], [1.43, 6.47, 35.1], [4.71, 1.58, 34.34], [6.29, 5.0, 34.22], [1.16, 3.08, 33.77], [0.25, 8.99, 33.42], [2.96, 6.5, 33.24], [2.73, 4.15, 32.35], [5.89, 6.06, 32.04], [2.96, 0.13, 31.42], [5.58, 2.89, 31.21], [1.58, 6.02, 31.21], [5.2, 9.52, 30.62], [2.02, 1.79, 29.81], [1.69, 9.18, 29.46], [6.4, 6.52, 27.76], [3.79, 2.58, 28.44], [5.09, 0.53, 28.33], [3.57, 8.39, 28.15]], "relaxed_positions_A": [[6.54, 9.81, 7.48], [1.63, 1.63, 8.3], [6.55, 9.81, 8.98], [1.62, 1.64, 10.84], [6.54, 0.0, 11.6], [1.64, 1.64, 12.34], [0.0, 0.0, 14.15], [1.64, 1.64, 14.9], [0.0, 0.0, 15.65], [1.64, 1.64, 17.47], [0.0, 0.0, 18.22], [1.64, 1.64, 18.97], [0.0, 0.0, 20.78], [1.65, 1.62, 21.56], [6.51, 9.77, 22.27], [1.59, 1.72, 24.13], [0.03, 9.79, 24.73], [1.57, 1.6, 25.63], [6.54, 3.26, 7.48], [1.63, 4.9, 8.3], [6.55, 3.27, 8.98], [1.62, 4.91, 10.84], [6.54, 3.27, 11.6], [1.64, 4.91, 12.34], [0.0, 3.27, 14.15], [1.64, 4.91, 14.9], [0.0, 3.27, 15.65], [1.64, 4.91, 17.47], [0.0, 3.27, 18.22], [1.64, 4.91, 18.97], [0.0, 3.27, 20.78], [1.66, 4.89, 21.36], [0.03, 3.31, 22.28], [1.66, 4.83, 24.64], [6.47, 3.23, 24.92], [1.31, 5.35, 26.0], [6.54, 6.54, 7.48], [1.63, 8.18, 8.3], [6.55, 6.54, 8.98], [1.62, 8.19, 10.84], [6.54, 6.55, 11.6], [1.64, 8.18, 12.34], [0.0, 6.55, 14.15], [1.64, 8.18, 14.9], [0.0, 6.55, 15.65], [1.64, 8.18, 17.47], [0.0, 6.55, 18.22], [1.64, 8.18, 18.97], [0.0, 6.55, 20.78], [1.68, 8.16, 21.85], [6.54, 6.41, 22.24], [1.62, 8.17, 24.11], [0.06, 6.54, 24.39], [2.63, 8.32, 26.6], [3.27, 9.81, 7.48], [4.91, 1.63, 8.3], [3.27, 9.81, 8.98], [4.9, 1.64, 10.84], [3.26, 0.0, 11.6], [4.91, 1.64, 12.34], [3.27, 0.0, 14.15], [4.91, 1.64, 14.9], [3.27, 0.0, 15.65], [4.91, 1.64, 17.47], [3.27, 0.0, 18.22], [4.91, 1.64, 18.97], [3.27, 0.0, 20.78], [4.91, 1.63, 21.64], [3.36, 9.79, 22.28], [4.84, 1.73, 24.08], [3.15, 9.78, 24.81], [4.93, 1.48, 25.56], [3.27, 3.26, 7.48], [4.91, 4.9, 8.3], [3.27, 3.27, 8.98], [4.9, 4.91, 10.84], [3.26, 3.27, 11.6], [4.91, 4.91, 12.34], [3.27, 3.27, 14.15], [4.91, 4.91, 14.9], [3.27, 3.27, 15.65], [4.91, 4.91, 17.47], [3.27, 3.27, 18.22], [4.91, 4.91, 18.97], [3.27, 3.27, 20.78], [4.89, 4.87, 21.46], [3.25, 3.3, 22.28], [4.86, 4.92, 24.45], [3.29, 3.18, 25.21], [4.8, 4.83, 25.95], [3.27, 6.54, 7.48], [4.91, 8.18, 8.3], [3.27, 6.54, 8.98], [4.9, 8.19, 10.84], [3.26, 6.55, 11.6], [4.91, 8.18, 12.34], [3.27, 6.55, 14.15], [4.91, 8.18, 14.9], [3.27, 6.55, 15.65], [4.91, 8.18, 17.47], [3.27, 6.55, 18.22], [4.91, 8.18, 18.97], [3.27, 6.55, 20.78], [4.91, 8.18, 21.34], [3.36, 6.47, 22.28], [4.9, 8.17, 24.48], [3.21, 6.61, 25.09], [5.51, 7.93, 25.82], [0.25, 4.25, 56.52], [1.9, 5.75, 55.54], [0.55, 7.73, 55.1], [0.85, 1.82, 54.43], [5.1, 4.43, 54.91], [5.33, 6.68, 53.92], [2.04, 4.63, 53.33], [4.89, 1.07, 52.4], [2.36, 7.68, 52.33], [6.3, 4.78, 52.64], [2.66, 1.11, 51.61], [6.06, 9.01, 51.27], [6.29, 1.54, 50.38], [3.57, 4.06, 50.28], [4.46, 7.96, 49.86], [3.05, 0.07, 49.42], [1.46, 6.45, 49.3], [4.74, 1.55, 48.54], [6.32, 4.98, 48.42], [1.19, 3.05, 47.97], [0.3, 8.97, 47.56], [3.01, 6.42, 47.45], [2.74, 4.1, 46.52], [5.94, 6.03, 46.23], [3.05, 9.54, 45.34], [5.61, 2.86, 45.36], [1.64, 5.99, 45.39], [5.29, 9.51, 44.49], [1.94, 1.61, 44.21], [1.67, 9.11, 43.28], [4.38, 6.56, 43.17], [3.48, 2.66, 42.76], [4.9, 0.74, 42.31], [6.49, 4.18, 42.2], [3.22, 9.08, 41.43], [1.63, 5.65, 41.31], [0.21, 7.57, 40.87], [1.11, 1.65, 40.46], [4.94, 4.2, 40.35], [5.21, 6.52, 39.42], [2.02, 4.59, 39.13], [4.91, 1.07, 38.25], [2.34, 7.77, 38.27], [6.33, 4.64, 38.28], [2.67, 1.12, 37.4], [6.02, 9.0, 37.11], [6.29, 1.51, 36.19], [3.57, 4.06, 36.07], [4.46, 7.96, 35.65], [3.05, 0.07, 35.21], [1.46, 6.45, 35.09], [4.74, 1.55, 34.33], [6.32, 4.98, 34.21], [1.19, 3.05, 33.76], [0.32, 8.98, 33.41], [2.98, 6.47, 33.22], [2.71, 4.14, 32.29], [5.88, 6.05, 32.03], [3.08, 0.1, 31.41], [5.6, 2.84, 31.25], [1.57, 6.01, 31.18], [5.3, 9.42, 30.55], [2.11, 1.78, 29.8], [1.74, 9.19, 29.5], [6.49, 6.63, 27.82], [3.85, 2.49, 28.35], [5.14, 0.45, 28.28], [3.55, 8.36, 28.1]], "largest_force_eV_per_A": 0.115}, "notes_on_the_results": {"warnings": ["Ba₃As₁₄'s bare levels, and so the dipole, are those of its partly filled plane, and may be far from a real surface's. So may the line-up, where the crystals hardly bond.", "The joined cell has rearranged, moving an atom of O in CaO₂ by 1.4 Å and an atom of Ba in Ba₃As₁₄ by 2.4 Å, and another search could end elsewhere.", "The crystals have begun to react or mix, and the values include that. These atoms have lost at least half of their shortest bonds to their own crystal, and are bonded to the other: 1 O of CaO₂ (from O to As)."]}, "run_times": ["structure search with the learned potential PET-MAD and D3 (176 atoms): 540 s on 16 vCPUs (Intel Xeon).", "r²SCAN+rVV10 potentials and edges of a bulk crystal in our DFT code, 2 runs (3 to 34 atoms): 4 to 16 s each on 16 vCPUs (AMD EPYC).", "HSE06 band edges of a bulk crystal in our DFT code (3 atoms): 6 s on 16 vCPUs (AMD EPYC).", "HSE06 band edges of a bulk crystal in our DFT code (34 atoms): 66 s on 60 vCPUs (Intel Xeon).", "r²SCAN+rVV10 relaxation of a slab in our DFT code, 3 runs (68 to 176 atoms): 98 to 2,199 s each on 16 vCPUs (AMD EPYC, Intel Xeon).", "r²SCAN+rVV10 single point of a slab in our DFT code, 3 runs (68 to 176 atoms): 52 to 238 s each on 16 vCPUs (AMD EPYC, Intel Xeon)."]}